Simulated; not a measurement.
{"formula": "MgSnTeO6", "space_group": "P-31c", "property": "effective masses", "method": {"name": "r²SCAN without spin–orbit coupling or phonons, as the bare bands' conductivity masses, averaged over each edge's carriers at 300 K", "program": "The DFT code and BoltzTraP2 26.3.1", "known_error": "We have no test on bands as narrow as its holes', whose masses depend strongly on the functional, and whose real carriers often hop as small polarons, while in our tests the electrons' masses of 12 semiconductors were 8% off HSE06's."}, "notes": ["A carrier's mass is the harmonic mean over directions.", "The distance to the next band is the least at one k-point, among the states within 0.1 eV of the edge.", "Coordinates of k are in the reciprocal axes of the conventional cell.", "The remaining notes are on the crystal's structure and ground state.", "The gap in r²SCAN is typically 20 to 30% too narrow, by our tests."], "structure": {"cell": {"a": 5.198, "c": 9.012}, "sites": [["Mg", "2b", 0, 0, 0], ["Sn", "2c", "1/3", "2/3", 0.25], ["Te", "2d", "2/3", "1/3", 0.25], ["O", "12i", -0.0195, 0.3405, 0.1319]], "relaxed_in": "r²SCAN", "starting_structure": "a guess, made by putting other elements into a known structure and scaling its cell"}, "values": {"electron_mass_mₑ": 0.35, "electron_masses_by_direction_mₑ": {"in the ab plane": 0.33, "along c": 0.4}, "electron_density_of_states_mass_mₑ": 0.34, "effective_density_of_conduction_states_at_300_K_per_cm3": 5.1e+18, "conduction_bottom_at": "Γ", "distance_to_the_next_conduction_band_eV": 1.4, "hole_mass_mₑ": 5.1, "hole_masses_by_direction_mₑ": {"in the ab plane": 16, "along c": 2.2}, "hole_density_of_states_mass_mₑ": 12, "effective_density_of_valence_states_at_300_K_per_cm3": 1.1e+21, "valence_top_at": "near k = (0.65, −0.29, 0.41)", "distance_to_the_next_valence_band_eV": 0.0}, "ground_state": {"method": "r²SCAN", "program": "dft", "energy_above_hull_meV_per_atom": 67, "magnetic_order": "none"}, "notes_on_the_results": {"notes": ["The remaining notes are on the crystal's structure and ground state.", "The crystal lies 67 meV per atom above another structure of this formula, one built by analogy with a form of MnSnTeO₆, in space group P321."]}, "run_times": {"this_property": ["r²SCAN single point with band energies, 3 runs (18 atoms, 48 k-points): from 7 s (bands at 40 k-points) to 7 s (bands at 1 k-point) on 4 vCPUs (AMD EPYC), summing to 21 s.", "r²SCAN single point with band energies, 4 runs (18 atoms, 48 k-points): from 12 s to 18 s (both of those: bands at 320 k-points) on 16 vCPUs (AMD EPYC), summing to 60 s.", "BoltzTraP2, band interpolation and Boltzmann transport (18 atoms, 7 bands, 523 irreducible k-points): 46 s on 4 vCPUs (AMD EPYC).", "Together these used 20 vCPU-minutes."]}}